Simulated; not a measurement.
{"material": "P6₃/mmc Zr(0001) on F-43m GaP(110)", "family": "metals on semiconductors and insulators", "design": {"substrate": "GaP", "film": "Zr", "fit": 1}, "method": "One abrupt interface between two stoichiometric slabs in vacuum, at 0 K, with the film strained to the substrate. Indices are on the axes of each space group's standard setting. Each crystal was relaxed beforehand in r²SCAN+rVV10 in VASP. The learned potential PET-MAD ranked its faces and endings, and with D3 chose the arrangement, and but for magnetic metals and some other magnets set the film's thinning and inner displacements and each slab's far face, which DFT holds as they are. r²SCAN+rVV10 in our DFT code (PAW, 480 eV, dipole correction) relaxed up to 6 Å on each side of the interface, and the same atoms of each slab alone, for up to three pairs of endings. The values are those of the pair with the highest work of separation less the cost of its two cuts, which is the potential's less what the bare slabs gain in DFT. Band edges are those of the unstrained bulk crystals in HSE06, plus any spin–orbit shift from r²SCAN in VASP, lined up by the atoms' potentials in each slab's middle, and followed to the interface along any field there.", "check_against_measurements": {"summary": "The barriers were compared with published measurements on 249 pairs, whatever face was measured and with a pair's two barriers related by its measured gap, and were 0.45 eV off for electrons and 0.53 for holes (root mean square), with the largest misses on wide gaps. Their differences between two substrates under one metal beat predicting none, though for electrons only narrowly without the gaps of over 5 eV, but those between two metals on one substrate didn't: they were 0.44 eV off against 0.38, though 70% of those measured at 0.2 eV or more had the right sign. The works were compared with those of 62 pairs, mostly from liquid drops on ceramics or glass and then raised by 28% (the median by which the solid metals' calculated surface energies exceed their liquids' measured surface tensions), and were 0.76 J/m² too high on average, most of all on nitrides, SiC and diamond, and their differences were worse than predicting none (1.04 against 0.54 J/m²). The dipole is unchecked. Where two metals' barriers were calculated to differ by 0.65 eV or more, the measured difference was typically a third of that, so a ranking of metals is the calculation's, and may not hold in real contacts. The 25 electron barriers that were calculated at 0.6 eV or less, with 1.5 eV or more for holes, were 0.5 eV too low on average. About a fifth of the library was added after this comparison: most of its magnets, ordered alloys and semimetals, every crystal of over 24 atoms, and those with Pr, Nd or a noble gas. Eleven electron barriers with those metals, seven of them Cr's, were then 0.77 eV off, or 0.43 without Cr on BN, which was 2.2 eV too low. Three more were stopped unfinished.", "properties": {"electron barrier": {"bar": "missed, with an error in a change of substrate of 0.63 eV, against a bar of 0.40 and 1.31 for predicting no change", "least_change_taken_as_resolved": "0.65 eV"}, "hole barrier": {"bar": "missed, with an error in a change of substrate of 0.80 eV, against a bar of 0.40 and 1.71 for predicting no change", "least_change_taken_as_resolved": "0.8 eV"}}, "failed": {"a barrier's change between two metals on one substrate": "an error of 0.44 eV, against a bar of 0.40 and 0.38 for predicting no change", "work of separation": "an error in a change of 1.04 J/m², against a bar of 0.45 and 0.54 for predicting no change"}}, "known_limit": "Against measurements of liquid metals on crystals with a gap, this method's works of separation did worse than predicting no change. They are those of ideal, clean faces, and can be many times the measured ones, above all on diamond, SiC and nitrides. Our DFT code often warns that a k-mesh, which is shifted off Γ, lacks the crystal's symmetry. For 107 bulk crystals with that warning, the HSE06 gaps were within 0.1 eV of VASP's. Its effect on the slabs is untested.", "warnings": ["Nothing tests how far the two crystals would react in time, or whether this interface could be grown. Other faces, endings or oxygen contents can give very different values."], "caution": "Some of these results are doubtful; see the notes after them.", "substrate": {"formula": "GaP", "space_group": "F-43m", "lattice_lengths_A": [5.434, 5.434, 5.434], "face": "(110)", "cells_in_the_ending": 1, "outer_planes_before_relaxing": "GaP, GaP at 1.9 Å", "on_the_relaxed_bare_face": "each element's outermost atom lies at a depth of 0.0 Å for P and 0.6 Å for Ga", "hse06_gap_eV": 2.21, "r2scan_rvv10_gap_without_spin_orbit_coupling_eV": 1.79, "spin_orbit_coupling_included": true, "bare_ionisation_energy_eV": 5.75, "bare_electron_affinity_eV": 3.53}, "film": {"formula": "Zr", "space_group": "P6_3/mmc", "lattice_lengths_A": [3.236, 3.236, 5.14], "face": "(0001)", "cells_in_the_ending": 1, "outer_planes_before_relaxing": "Zr, Zr at 2.6 Å", "note": "The lattice lengths are the unstrained crystal's, and the bare levels the strained film's.", "bare_work_function_eV": 4.42}, "fit": "12 cells of Zr(0001) on 5 of GaP(110), with [1-210] along [1-11], in 104.4 Å² and 160 atoms; the film is strained by −1.1% and −3.0% in the plane and +1.4% along its normal", "values": {"electron_barrier_eV": 1.15, "hole_barrier_eV": 1.06, "work_of_separation_J_per_m2": 2.78, "shortest_distance_across_A": 2.46, "interface_dipole_eV": -0.26}, "standard_errors": {}, "definitions": {"electron_barrier_eV": "The substrate's conduction edge less the Fermi level.", "hole_barrier_eV": "The Fermi level less the substrate's valence edge.", "work_of_separation_J_per_m2": "The energy to part the interface into two relaxed slabs, with the film still strained.", "shortest_distance_across_A": "The shortest distance between an atom of the substrate and one of the film.", "interface_dipole_eV": "How far joining raises the film's levels against the substrate's, from where a common vacuum level puts them."}, "search": ["the learned potential PET-MAD, with D3's dispersion, relaxed 32 placings, and has a work of separation of 2.77 J/m² for this one", "GaP ends, before relaxing and in one cell of its face, in GaP, GaP at 1.9 Å", "Zr ends, before relaxing and in one cell of its face, in Zr, Zr at 2.6 Å"], "other_endings": [], "bonding": "shortest distance across 2.46 Å (Zr–P, the film's atom first); contacts within 1.17 times their covalent radii and 0.7 Å of both atoms' shortest: Zr–P 15.3 per nm² at 2.46–3.13 Å, Zr–Ga 10.5 per nm² at 2.66–3.24 Å", "structure": {"cell_A": [[-7.685, 5.434, 0.0], [-3.843, -10.869, 0.0], [0.0, 0.0, 43.2]], "symbols": "Ga P Ga P Ga P Ga P Ga P Ga P Ga P Ga P Ga P Ga P Ga P Ga P Ga P Ga P Ga P Ga P Ga P Ga P Ga P Ga P Ga P Ga P Ga P Ga P Ga P Ga P Ga P Ga P Ga P Ga P Ga P Ga P Ga P Ga P Ga P Ga P Ga P Ga P Ga P Ga P Ga P Ga P Ga P Ga P Ga P Ga P Ga P Ga P Ga P Ga P Zr Zr Zr Zr Zr Zr Zr Zr Zr Zr Zr Zr Zr Zr Zr Zr Zr Zr Zr Zr Zr Zr Zr Zr Zr Zr Zr Zr Zr Zr Zr Zr Zr Zr Zr Zr Zr Zr Zr Zr Zr Zr Zr Zr Zr Zr Zr Zr Zr Zr Zr Zr Zr Zr Zr Zr Zr Zr Zr Zr", "substrate_atoms": 100, "positions_from_the_learned_potential_A": [[-5.77, -3.1, 7.19], [-7.69, -4.23, 6.59], [-7.69, -5.43, 8.64], [-5.77, -1.36, 8.72], [-5.76, -2.73, 10.65], [-7.69, -4.1, 10.61], [-7.69, -5.43, 12.55], [-5.76, -1.36, 12.55], [-5.76, -2.72, 14.47], [-7.69, -4.08, 14.47], [-7.69, -5.43, 16.39], [-5.76, -1.36, 16.39], [-5.76, -2.72, 18.31], [-7.69, -4.08, 18.31], [-7.69, -5.46, 20.22], [-5.79, -1.31, 20.19], [-5.75, -2.68, 22.04], [-7.68, -4.0, 22.06], [-7.24, -4.81, 24.17], [-5.81, -1.84, 24.26], [-5.77, 2.34, 7.19], [-7.69, 1.2, 6.59], [-7.69, 0.0, 8.64], [-9.61, -6.79, 8.72], [-5.76, 2.7, 10.65], [-7.69, 1.34, 10.61], [-7.69, 0.0, 12.55], [-5.76, 4.08, 12.55], [-5.76, 2.72, 14.47], [-7.69, 1.36, 14.47], [-7.69, 0.0, 16.39], [-5.76, 4.08, 16.39], [-5.76, 2.72, 18.31], [-7.69, 1.36, 18.31], [-7.68, 0.07, 20.26], [-5.75, 4.03, 20.27], [-5.72, 2.77, 22.28], [-7.66, 1.36, 22.28], [-7.75, -0.02, 24.22], [-9.43, -6.64, 24.23], [-1.93, -3.1, 7.19], [-3.85, -4.23, 6.59], [-3.84, -5.43, 8.64], [-1.92, -1.36, 8.72], [-1.92, -2.73, 10.65], [-3.84, -4.1, 10.61], [-3.84, -5.43, 12.55], [-1.92, -1.36, 12.55], [-1.92, -2.72, 14.47], [-3.84, -4.08, 14.47], [-3.84, -5.43, 16.39], [-1.92, -1.36, 16.39], [-1.92, -2.72, 18.31], [-3.84, -4.08, 18.31], [-3.85, -5.45, 20.21], [-1.91, -1.38, 20.24], [-1.89, -2.68, 22.21], [-3.84, -4.03, 22.07], [-4.03, -4.93, 24.18], [-1.73, -1.26, 24.15], [-5.77, -8.53, 7.19], [-3.85, 1.2, 6.59], [-3.84, 0.0, 8.64], [-5.77, -6.79, 8.72], [-5.76, -8.17, 10.65], [-3.84, 1.34, 10.61], [-3.84, 0.0, 12.55], [-5.76, -6.79, 12.55], [-5.76, -8.15, 14.47], [-3.84, 1.36, 14.47], [-3.84, 0.0, 16.39], [-5.76, -6.79, 16.39], [-5.76, -8.15, 18.31], [-3.84, 1.36, 18.31], [-3.85, -0.05, 20.14], [-5.77, -6.82, 20.32], [-5.81, -8.34, 22.15], [-3.93, 1.25, 22.05], [-3.89, 0.16, 24.09], [-5.9, -8.25, 24.53], [-9.61, -3.1, 7.19], [-3.85, -9.67, 6.59], [-3.84, -10.87, 8.64], [-9.61, -1.36, 8.72], [-9.61, -2.73, 10.65], [-3.84, -9.53, 10.61], [0.0, 0.0, 12.55], [-9.61, -1.36, 12.55], [-9.61, -2.72, 14.47], [-3.84, -9.51, 14.47], [0.0, 0.0, 16.39], [-9.61, -1.36, 16.39], [-9.61, -2.72, 18.31], [-3.84, -9.51, 18.31], [-7.66, 5.37, 20.16], [-9.59, -1.31, 20.23], [-9.64, -2.65, 22.13], [-3.8, -9.51, 21.98], [-11.41, -5.1, 24.01], [-9.9, -1.49, 24.2], [-5.54, -3.7, 36.61], [-4.5, -2.22, 34.16], [-5.54, -3.69, 31.53], [-4.51, -2.24, 28.88], [-5.55, -3.71, 26.22], [-5.22, -0.53, 36.61], [-4.18, 0.95, 34.16], [-5.22, -0.52, 31.53], [-4.17, 0.96, 28.9], [-5.26, -0.44, 26.41], [-4.9, 2.64, 36.61], [-7.7, -6.75, 34.16], [-4.9, 2.65, 31.53], [-7.73, -6.76, 28.89], [-4.64, 2.6, 26.06], [-8.42, -5.06, 36.61], [-7.38, -3.58, 34.16], [-8.42, -5.05, 31.53], [-7.38, -3.61, 28.9], [-8.58, -5.09, 26.46], [-8.1, -1.89, 36.61], [-7.06, -0.41, 34.16], [-8.1, -1.88, 31.53], [-7.12, -0.49, 28.94], [-8.04, -1.97, 26.14], [-7.78, 1.28, 36.61], [-6.74, 2.76, 34.16], [-7.78, 1.29, 31.53], [-6.61, 2.77, 28.92], [-7.74, 1.33, 26.65], [-7.46, 4.45, 36.61], [-10.27, -4.94, 34.16], [-7.46, 4.46, 31.53], [-10.38, -4.91, 28.91], [-7.45, 4.31, 26.28], [-3.3, -8.68, 36.61], [-9.95, -1.77, 34.16], [-3.3, -8.67, 31.53], [-9.94, -1.85, 28.84], [-3.36, -8.58, 26.11], [-2.98, -5.51, 36.61], [-1.94, -4.03, 34.16], [-2.98, -5.5, 31.53], [-1.93, -3.99, 29.02], [-2.77, -5.49, 26.47], [-2.66, -2.34, 36.61], [-1.62, -0.86, 34.16], [-2.66, -2.33, 31.53], [-1.63, -0.94, 28.86], [-2.71, -2.46, 26.23], [-2.34, 0.83, 36.61], [-5.14, -8.56, 34.16], [-2.34, 0.84, 31.53], [-5.17, -8.56, 28.88], [-2.21, 0.69, 26.24], [-5.86, -6.87, 36.61], [-4.82, -5.39, 34.16], [-5.86, -6.86, 31.53], [-4.8, -5.36, 28.97], [-5.79, -6.67, 26.41]], "relaxed_positions_A": [[-5.77, -3.1, 7.19], [-7.69, -4.23, 6.59], [-7.69, -5.43, 8.64], [-5.77, -1.36, 8.72], [-5.76, -2.73, 10.65], [-7.69, -4.1, 10.61], [-7.69, -5.43, 12.55], [-5.76, -1.36, 12.55], [-5.76, -2.72, 14.47], [-7.69, -4.08, 14.47], [-7.69, -5.43, 16.39], [-5.76, -1.36, 16.39], [-5.76, -2.72, 18.31], [-7.69, -4.08, 18.31], [-7.69, -5.46, 20.23], [-5.8, -1.31, 20.19], [-5.76, -2.66, 22.06], [-7.68, -3.99, 22.06], [-7.27, -4.78, 24.2], [-5.82, -1.91, 24.3], [-5.77, 2.34, 7.19], [-7.69, 1.2, 6.59], [-7.69, 0.0, 8.64], [-9.61, -6.79, 8.72], [-5.76, 2.7, 10.65], [-7.69, 1.34, 10.61], [-7.69, 0.0, 12.55], [-5.76, 4.08, 12.55], [-5.76, 2.72, 14.47], [-7.69, 1.36, 14.47], [-7.69, 0.0, 16.39], [-5.76, 4.08, 16.39], [-5.76, 2.72, 18.31], [-7.69, 1.36, 18.31], [-7.69, 0.08, 20.28], [-5.76, 4.03, 20.27], [-5.75, 2.76, 22.29], [-7.68, 1.35, 22.31], [-7.8, 0.04, 24.3], [-9.39, -6.71, 24.25], [-1.93, -3.1, 7.19], [-3.85, -4.23, 6.59], [-3.84, -5.43, 8.64], [-1.92, -1.36, 8.72], [-1.92, -2.73, 10.65], [-3.84, -4.1, 10.61], [-3.84, -5.43, 12.55], [-1.92, -1.36, 12.55], [-1.92, -2.72, 14.47], [-3.84, -4.08, 14.47], [-3.84, -5.43, 16.39], [-1.92, -1.36, 16.39], [-1.92, -2.72, 18.31], [-3.84, -4.08, 18.31], [-3.85, -5.44, 20.23], [-1.91, -1.38, 20.25], [-1.9, -2.66, 22.24], [-3.84, -4.01, 22.08], [-4.05, -4.96, 24.17], [-1.75, -1.22, 24.18], [-5.77, -8.53, 7.19], [-3.85, 1.2, 6.59], [-3.84, 0.0, 8.64], [-5.77, -6.79, 8.72], [-5.76, -8.17, 10.65], [-3.84, 1.34, 10.61], [-3.84, 0.0, 12.55], [-5.76, -6.79, 12.55], [-5.76, -8.15, 14.47], [-3.84, 1.36, 14.47], [-3.84, 0.0, 16.39], [-5.76, -6.79, 16.39], [-5.76, -8.15, 18.31], [-3.84, 1.36, 18.31], [-3.85, -0.05, 20.16], [-5.77, -6.82, 20.33], [-5.81, -8.33, 22.19], [-3.93, 1.27, 22.04], [-3.92, 0.18, 24.1], [-5.85, -8.26, 24.56], [-9.61, -3.1, 7.19], [-3.85, -9.67, 6.59], [-3.84, -10.87, 8.64], [-9.61, -1.36, 8.72], [-9.61, -2.73, 10.65], [-3.84, -9.53, 10.61], [0.0, 0.0, 12.55], [-9.61, -1.36, 12.55], [-9.61, -2.72, 14.47], [-3.84, -9.51, 14.47], [0.0, 0.0, 16.39], [-9.61, -1.36, 16.39], [-9.61, -2.72, 18.31], [-3.84, -9.51, 18.31], [-7.66, 5.38, 20.17], [-9.59, -1.31, 20.22], [-9.64, -2.63, 22.15], [-3.79, -9.51, 22.0], [-11.33, -5.14, 24.02], [-9.89, -1.45, 24.2], [-5.53, -3.7, 36.62], [-4.49, -2.23, 34.16], [-5.53, -3.7, 31.53], [-4.47, -2.24, 28.83], [-5.52, -3.75, 26.27], [-5.21, -0.53, 36.62], [-4.17, 0.94, 34.16], [-5.21, -0.53, 31.53], [-4.22, 0.95, 28.89], [-5.3, -0.47, 26.4], [-4.89, 2.64, 36.62], [-7.69, -6.75, 34.16], [-4.89, 2.64, 31.53], [-7.7, -6.78, 28.89], [-4.7, 2.55, 26.16], [-8.41, -5.06, 36.62], [-7.37, -3.58, 34.16], [-8.41, -5.05, 31.53], [-7.35, -3.63, 28.87], [-8.61, -5.1, 26.47], [-8.09, -1.89, 36.62], [-7.05, -0.41, 34.16], [-8.09, -1.88, 31.53], [-7.12, -0.55, 28.92], [-8.07, -2.07, 26.15], [-7.77, 1.28, 36.62], [-6.73, 2.76, 34.16], [-7.77, 1.29, 31.53], [-6.58, 2.85, 28.93], [-7.68, 1.35, 26.74], [-7.45, 4.45, 36.62], [-10.25, -4.94, 34.16], [-7.45, 4.46, 31.53], [-10.41, -4.91, 28.88], [-7.47, 4.28, 26.27], [-3.29, -8.69, 36.62], [-9.93, -1.77, 34.16], [-3.29, -8.68, 31.53], [-9.92, -1.88, 28.8], [-3.37, -8.62, 26.16], [-2.97, -5.52, 36.62], [-1.93, -4.04, 34.16], [-2.97, -5.51, 31.53], [-1.95, -4.0, 29.05], [-2.76, -5.49, 26.48], [-2.65, -2.35, 36.62], [-1.61, -0.87, 34.16], [-2.65, -2.34, 31.53], [-1.59, -0.98, 28.85], [-2.63, -2.51, 26.25], [-2.33, 0.82, 36.62], [-5.13, -8.57, 34.16], [-2.33, 0.83, 31.53], [-5.13, -8.55, 28.89], [-2.25, 0.67, 26.31], [-5.85, -6.87, 36.62], [-4.81, -5.4, 34.16], [-5.85, -6.87, 31.53], [-4.79, -5.36, 28.96], [-5.79, -6.68, 26.45]], "largest_force_eV_per_A": 0.064}, "notes_on_the_results": {"warnings": ["The joined cell has rearranged, moving an atom of P in GaP by 1.5 Å, and another search could end elsewhere.", "The crystals have begun to react or mix, and the values include that. These atoms have lost at least half of their shortest bonds to their own crystal, and are bonded to the other: 1 P of GaP (from Ga to Zr)."]}, "run_times": ["structure search with the learned potential PET-MAD and D3 (160 atoms): 346 s on 16 vCPUs (AMD EPYC).", "r²SCAN+rVV10 potentials and edges of a bulk crystal in our DFT code (2 atoms): 3 s on 16 vCPUs (AMD EPYC).", "HSE06 band edges of a bulk crystal in our DFT code (2 atoms): 8 s on 16 vCPUs (Intel Xeon).", "r²SCAN+rVV10 relaxation of a slab in our DFT code, 3 runs (60 to 160 atoms): 44 to 515 s each on 16 vCPUs (AMD EPYC, Intel Xeon).", "r²SCAN+rVV10 single point of a slab in our DFT code (160 atoms): 301 s on 60 vCPUs (Intel Xeon).", "r²SCAN+rVV10 single point of a slab in our DFT code, 2 runs (60 to 100 atoms): 35 to 193 s each on 16 vCPUs (Intel Xeon)."]}